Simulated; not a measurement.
{"series": "Diffusion of Cr along grain boundaries of Co (hcp)", "what_changes": "the boundary", "about": "These values are gathered from the members' own records, and the series may have further members that aren't given here. A pair of members is compared in the methods that have both. The methods disagree on it if two put it in opposite orders, each by more than any stated margin, and it's otherwise too close to tell if one is within that margin. Signs are counted likewise. A percentage is null where the mean size is within the margin. Agreement between methods doesn't show that they're right.", "quantities": [{"quantity": "activation energy in the easiest direction, in eV", "methods_and_checks": ["Each activation energy counts from the lowest state in its own cell, so a boundary that binds the mover can have a higher one than the crystal and still carry more. H, B, C, N and O were made to travel only as interstitials. This sort missed its lab check, of activation energies in metals. Differences between guests in one metal were off by 0.41 eV, or 148% of their measured size. Differences between metals' self-diffusion were off by 0.50 eV, or 54% of their measured size. Most guests' measurements are of the triple product, which includes segregation, and were compared with the route's top over the guest in the perfect crystal. The median of three of our higher-energy boundaries stood for a polycrystal. Each was taken in its easiest direction, though a real polycrystal needs the harder ones too."], "members": [{"member": "(11-21)[1-100] symmetric tilt boundary"}, {"member": "(10-12)[1-210] symmetric tilt boundary"}, {"member": "(11-22)[1-100] symmetric tilt boundary"}, {"member": "Σ7 (21-30)[0001] symmetric tilt boundary"}, {"member": "Σ13 (31-40)[0001] symmetric tilt boundary"}]}, {"quantity": "segregation energy of the lowest state, in eV (negative where it's bound)", "methods_and_checks": ["Each activation energy counts from the lowest state in its own cell, so a boundary that binds the mover can have a higher one than the crystal and still carry more. H, B, C, N and O were made to travel only as interstitials. This sort missed its lab check, of activation energies in metals. Differences between guests in one metal were off by 0.41 eV, or 148% of their measured size. Differences between metals' self-diffusion were off by 0.50 eV, or 54% of their measured size. Most guests' measurements are of the triple product, which includes segregation, and were compared with the route's top over the guest in the perfect crystal. The median of three of our higher-energy boundaries stood for a polycrystal. Each was taken in its easiest direction, though a real polycrystal needs the harder ones too."], "members": [{"member": "(11-21)[1-100] symmetric tilt boundary"}, {"member": "(10-12)[1-210] symmetric tilt boundary"}, {"member": "(11-22)[1-100] symmetric tilt boundary"}, {"member": "Σ7 (21-30)[0001] symmetric tilt boundary"}, {"member": "Σ13 (31-40)[0001] symmetric tilt boundary"}]}, {"quantity": "activation energy in the easiest direction less the perfect crystal's, in eV", "methods_and_checks": ["Each activation energy counts from the lowest state in its own cell, so a boundary that binds the mover can have a higher one than the crystal and still carry more. H, B, C, N and O were made to travel only as interstitials. This sort missed its lab check, of activation energies in metals. Differences between guests in one metal were off by 0.41 eV, or 148% of their measured size. Differences between metals' self-diffusion were off by 0.50 eV, or 54% of their measured size. Most guests' measurements are of the triple product, which includes segregation, and were compared with the route's top over the guest in the perfect crystal. The median of three of our higher-energy boundaries stood for a polycrystal. Each was taken in its easiest direction, though a real polycrystal needs the harder ones too."], "members": [{"member": "(11-21)[1-100] symmetric tilt boundary"}, {"member": "(10-12)[1-210] symmetric tilt boundary"}, {"member": "(11-22)[1-100] symmetric tilt boundary"}, {"member": "Σ7 (21-30)[0001] symmetric tilt boundary"}, {"member": "Σ13 (31-40)[0001] symmetric tilt boundary"}]}, {"quantity": "activation energy of that mover's dilute flux in the easiest direction less the perfect crystal's, in eV (with the segregation energy counted)", "methods_and_checks": ["Each activation energy counts from the lowest state in its own cell, so a boundary that binds the mover can have a higher one than the crystal and still carry more. H, B, C, N and O were made to travel only as interstitials. This sort missed its lab check, of activation energies in metals. Differences between guests in one metal were off by 0.41 eV, or 148% of their measured size. Differences between metals' self-diffusion were off by 0.50 eV, or 54% of their measured size. Most guests' measurements are of the triple product, which includes segregation, and were compared with the route's top over the guest in the perfect crystal. The median of three of our higher-energy boundaries stood for a polycrystal. Each was taken in its easiest direction, though a real polycrystal needs the harder ones too."], "members": [{"member": "(11-21)[1-100] symmetric tilt boundary"}, {"member": "(10-12)[1-210] symmetric tilt boundary"}, {"member": "(11-22)[1-100] symmetric tilt boundary"}, {"member": "Σ7 (21-30)[0001] symmetric tilt boundary"}, {"member": "Σ13 (31-40)[0001] symmetric tilt boundary"}]}]}